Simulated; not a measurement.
{"material": "R-3m SrSn₂As₂(0001) on P2₁ Te₂O₅(001)", "family": "metals on semiconductors and insulators", "design": {"substrate": "Te2O5", "film": "SrSn2As2", "fit": 1}, "method": "One abrupt interface between two stoichiometric slabs in vacuum, at 0 K, with the film strained to the substrate. Indices are on the axes of each space group's standard setting. Each crystal was relaxed beforehand in r²SCAN+rVV10 in VASP. The learned potential PET-MAD ranked its faces and endings, and with D3 chose the arrangement, and but for magnetic metals and some other magnets set the film's thinning and inner displacements and each slab's far face, which DFT holds as they are. r²SCAN+rVV10 in our DFT code (PAW, 480 eV, dipole correction) relaxed up to 6 Å on each side of the interface, and the same atoms of each slab alone, for up to three pairs of endings. The values are those of the pair with the highest work of separation less the cost of its two cuts, which is the potential's less what the bare slabs gain in DFT. Band edges are those of the unstrained bulk crystals in HSE06, plus any spin–orbit shift from r²SCAN in VASP, lined up by the atoms' potentials in each slab's middle, and followed to the interface along any field there.", "check_against_measurements": {"summary": "The barriers were compared with published measurements on 249 pairs, whatever face was measured and with a pair's two barriers related by its measured gap, and were 0.45 eV off for electrons and 0.53 for holes (root mean square), with the largest misses on wide gaps. Their differences between two substrates under one metal beat predicting none, though for electrons only narrowly without the gaps of over 5 eV, but those between two metals on one substrate didn't: they were 0.44 eV off against 0.38, though 70% of those measured at 0.2 eV or more had the right sign. The works were compared with those of 62 pairs, mostly from liquid drops on ceramics or glass and then raised by 28% (the median by which the solid metals' calculated surface energies exceed their liquids' measured surface tensions), and were 0.76 J/m² too high on average, most of all on nitrides, SiC and diamond, and their differences were worse than predicting none (1.04 against 0.54 J/m²). The dipole is unchecked. Where two metals' barriers were calculated to differ by 0.65 eV or more, the measured difference was typically a third of that, so a ranking of metals is the calculation's, and may not hold in real contacts. The 25 electron barriers that were calculated at 0.6 eV or less, with 1.5 eV or more for holes, were 0.5 eV too low on average. About a fifth of the library was added after this comparison: most of its magnets, ordered alloys and semimetals, every crystal of over 24 atoms, and those with Pr, Nd or a noble gas. Eleven electron barriers with those metals, seven of them Cr's, were then 0.77 eV off, or 0.43 without Cr on BN, which was 2.2 eV too low. Three more were stopped unfinished.", "properties": {"electron barrier": {"bar": "missed, with an error in a change of substrate of 0.63 eV, against a bar of 0.40 and 1.31 for predicting no change", "least_change_taken_as_resolved": "0.65 eV"}, "hole barrier": {"bar": "missed, with an error in a change of substrate of 0.80 eV, against a bar of 0.40 and 1.71 for predicting no change", "least_change_taken_as_resolved": "0.8 eV"}}, "failed": {"a barrier's change between two metals on one substrate": "an error of 0.44 eV, against a bar of 0.40 and 0.38 for predicting no change", "work of separation": "an error in a change of 1.04 J/m², against a bar of 0.45 and 0.54 for predicting no change"}}, "known_limit": "Against measurements of liquid metals on crystals with a gap, this method's works of separation did worse than predicting no change. They are those of ideal, clean faces, and can be many times the measured ones, above all on diamond, SiC and nitrides.", "warnings": ["Nothing tests how far the two crystals would react in time, or whether this interface could be grown. Other faces, endings or oxygen contents can give very different values."], "caution": "Some of these results are doubtful; see the notes after them.", "substrate": {"formula": "Te2O5", "space_group": "P2_1", "lattice_lengths_A": [5.371, 4.681, 7.903], "face": "(001)", "cells_in_the_ending": 1, "outer_planes_before_relaxing": "O, Te at 0.8 Å, O₂ at 2.1 Å, O₂ at 3.0 Å (the cut goes through a plane of O₂, and leaves it partly filled, with O)", "on_the_relaxed_bare_face": "each element's outermost atom lies at a depth of 0.0 Å for O and 0.8 Å for Te", "hse06_gap_eV": 3.33, "r2scan_rvv10_gap_without_spin_orbit_coupling_eV": 2.56, "spin_orbit_coupling_included": true, "bare_ionisation_energy_eV": 8.28, "bare_electron_affinity_eV": 4.94}, "film": {"formula": "SrSn2As2", "space_group": "R-3m", "lattice_lengths_A": [4.23, 4.23, 26.685], "face": "(0001)", "cells_in_the_ending": 1, "outer_planes_before_relaxing": "Sn, As at 1.4 Å", "on_the_relaxed_bare_face": "each element's outermost atom lies at a depth of 0.0 Å for Sn, 1.4 Å for As and 3.5 Å for Sr", "note": "The lattice lengths are the unstrained crystal's, and the bare levels the strained film's.", "bare_work_function_eV": 3.65}, "fit": "7 cells of SrSn₂As₂(0001) on 4 of Te₂O₅(001), with [5-4-10] along [100], in 100.6 Å² and 238 atoms; the film is strained by −3.4% and −4.0% in the plane and +4.2% along its normal", "values": {"electron_barrier_eV": 0.25, "hole_barrier_eV": 3.08, "work_of_separation_J_per_m2": 0.56, "shortest_distance_across_A": 2.12, "interface_dipole_eV": -1.54}, "standard_errors": {"electron_barrier_eV": 0.2, "hole_barrier_eV": 0.2, "interface_dipole_eV": 0.2}, "definitions": {"electron_barrier_eV": "The substrate's conduction edge less the Fermi level.", "hole_barrier_eV": "The Fermi level less the substrate's valence edge.", "work_of_separation_J_per_m2": "The energy to part the interface into two relaxed slabs, with the film still strained.", "shortest_distance_across_A": "The shortest distance between an atom of the substrate and one of the film.", "interface_dipole_eV": "How far joining raises the film's levels against the substrate's, from where a common vacuum level puts them.", "standard_errors": "Rough allowances for tied endings, a field in a slab, charge in r²SCAN's bands or a semimetal's gap on the k-mesh. They aren't statistical, and leave out the method's own error."}, "search": ["the learned potential PET-MAD, with D3's dispersion, relaxed 32 placings, and has a work of separation of 0.64 J/m² for this one", "Te₂O₅ ends, before relaxing and in one cell of its face, in O, Te at 0.8 Å, O₂ at 2.1 Å, O₂ at 3.0 Å (the cut goes through a plane of O₂, and leaves it partly filled, with O)", "SrSn₂As₂ ends, before relaxing and in one cell of its face, in Sn, As at 1.4 Å"], "other_endings": [], "bonding": "shortest distance across 2.12 Å (Sn–O, the film's atom first); contacts within 1.17 times their covalent radii and 0.7 Å of both atoms' shortest: Sn–O 4.0 per nm² at 2.12–2.37 Å, Sn–Te 1.0 per nm² at 3.21 Å", "structure": {"cell_A": [[0.0, 10.741, 0.0], [-9.362, -5.371, 0.0], [0.0, 0.0, 56.0]], "symbols": "O Te O O O O Te Te O O O O Te O O Te O O O O Te Te O O O O Te O O Te O O O O Te Te O O O O Te O O Te O O O O Te Te O O O O Te O O Te O O O O Te Te O O O O Te O O Te O O O O Te Te O O O O Te O O Te O O O O Te Te O O O O Te O O Te O O O O Te Te O O O O Te O O Te O O O O Te Te O O O O Te O O Te O O O O Te Te O O O O Te O O Te O O O O Te Te O O O O Te O O Te O O O O Te Te O O O O Te O Sn As Sr As Sn Sn As Sr As Sn Sn As Sr As Sn Sn As Sr As Sn Sn As Sr As Sn Sn As Sr As Sn Sn As Sr As Sn Sn As Sr As Sn Sn As Sr As Sn Sn As Sr As Sn Sn As Sr As Sn Sn As Sr As Sn Sn As Sr As Sn Sn As Sr As Sn", "substrate_atoms": 168, "positions_from_the_learned_potential_A": [[-2.92, 0.84, 7.53], [-4.41, 1.3, 8.42], [-3.73, 2.68, 9.65], [-4.26, 5.3, 9.8], [-1.68, 1.24, 10.62], [-1.61, 3.91, 10.65], [-2.85, 2.62, 11.33], [-0.53, 5.28, 11.48], [-3.95, 3.98, 12.15], [-4.0, 1.3, 12.17], [-1.89, 2.54, 12.99], [-1.36, 5.24, 13.17], [-2.33, 1.25, 14.35], [-0.69, 1.57, 15.19], [-3.03, 2.97, 15.28], [-4.67, 3.29, 16.12], [-3.7, 4.67, 17.3], [-4.24, 2.01, 17.48], [-1.62, 3.3, 18.28], [-1.63, 0.62, 18.32], [-2.85, 4.66, 18.95], [-0.5, 1.94, 19.15], [-3.97, 0.62, 19.78], [-3.96, 3.31, 19.81], [-1.9, 4.59, 20.62], [-1.36, 1.94, 20.8], [-2.33, 3.32, 21.98], [-0.69, 3.63, 22.81], [-3.03, 5.04, 22.91], [-4.67, 5.35, 23.75], [-3.75, 1.37, 25.0], [-4.25, 4.06, 25.13], [-1.75, 5.23, 26.05], [-1.56, 2.54, 25.98], [-2.88, 1.31, 26.65], [-0.52, 3.94, 26.8], [-3.87, 2.77, 27.48], [-4.09, 0.06, 27.56], [-1.89, 1.29, 28.3], [-1.37, 3.85, 28.54], [-2.08, -0.01, 29.7], [-0.62, 0.68, 30.6], [-2.92, 6.21, 7.53], [-4.41, 6.67, 8.42], [-3.73, 8.05, 9.65], [-4.26, -0.07, 9.8], [-1.68, 6.61, 10.62], [-1.61, 9.28, 10.65], [-2.85, 7.99, 11.33], [-0.53, -0.09, 11.48], [-3.95, -1.39, 12.15], [-4.0, 6.67, 12.17], [-1.89, 7.91, 12.99], [-1.36, -0.13, 13.17], [-2.33, 6.62, 14.35], [-0.69, 6.94, 15.19], [-3.03, 8.34, 15.28], [-4.67, -2.08, 16.12], [-3.7, -0.7, 17.3], [-4.24, 7.38, 17.48], [-1.62, 8.67, 18.28], [-1.63, 5.99, 18.32], [-2.85, -0.71, 18.95], [-0.5, 7.31, 19.15], [-3.97, 5.99, 19.78], [-3.96, -2.06, 19.81], [-1.9, -0.78, 20.62], [-1.36, 7.31, 20.8], [-2.33, 8.69, 21.98], [-0.69, 9.0, 22.81], [-3.03, -0.33, 22.91], [-4.67, -0.02, 23.75], [-3.72, 6.73, 25.03], [-4.23, -1.29, 25.14], [-1.76, -0.15, 26.0], [-1.51, 7.88, 26.11], [-2.88, 6.69, 26.7], [-0.51, 9.35, 26.82], [-3.86, 8.14, 27.52], [-4.15, 5.4, 27.51], [-2.09, 6.5, 28.52], [-1.34, 9.3, 28.59], [-2.69, 4.91, 29.46], [-1.61, 5.08, 30.99], [-7.6, 6.21, 7.53], [-9.09, -4.07, 8.42], [-8.41, -2.69, 9.65], [-8.94, -0.07, 9.8], [-6.36, 6.61, 10.62], [-6.29, -1.46, 10.65], [-7.53, -2.75, 11.33], [-5.21, -0.09, 11.48], [-8.63, -1.39, 12.15], [-8.69, -4.07, 12.17], [-6.57, -2.83, 12.99], [-6.04, -0.13, 13.17], [-7.01, 6.62, 14.35], [-5.37, 6.94, 15.19], [-7.71, -2.4, 15.28], [-9.35, -2.08, 16.12], [-8.38, -0.7, 17.3], [-8.92, -3.36, 17.48], [-6.3, -2.07, 18.28], [-6.31, 5.99, 18.32], [-7.53, -0.71, 18.95], [-5.19, 7.31, 19.15], [-8.65, -4.75, 19.78], [-8.64, -2.06, 19.81], [-6.58, -0.78, 20.62], [-6.04, -3.43, 20.8], [-7.01, -2.05, 21.98], [-5.37, -1.74, 22.81], [-7.71, -0.33, 22.91], [-9.35, -0.02, 23.75], [-8.41, -4.0, 25.01], [-8.92, -1.29, 25.15], [-6.45, -0.16, 26.07], [-6.18, -2.85, 26.05], [-7.55, -4.05, 26.66], [-5.16, -1.39, 26.81], [-8.56, -2.62, 27.5], [-8.77, 5.41, 27.53], [-6.67, 6.56, 28.42], [-6.01, -1.56, 28.55], [-7.16, 5.06, 29.55], [-5.92, 5.49, 30.86], [-7.6, 0.84, 7.53], [-9.09, 1.3, 8.42], [-8.41, 2.68, 9.65], [-8.94, 5.3, 9.8], [-6.36, 1.24, 10.62], [-6.29, 3.91, 10.65], [-7.53, 2.62, 11.33], [-5.21, 5.28, 11.48], [-8.63, 3.98, 12.15], [-8.69, 1.3, 12.17], [-6.57, 2.54, 12.99], [-6.04, 5.24, 13.17], [-7.01, 1.25, 14.35], [-5.37, 1.57, 15.19], [-7.71, 2.97, 15.28], [-9.35, 3.29, 16.12], [-8.38, 4.67, 17.3], [-8.92, 2.01, 17.48], [-6.3, 3.3, 18.28], [-6.31, 0.62, 18.32], [-7.53, 4.66, 18.95], [-5.19, 1.94, 19.15], [-8.65, 0.62, 19.78], [-8.64, 3.31, 19.81], [-6.58, 4.59, 20.62], [-6.04, 1.94, 20.8], [-7.01, 3.32, 21.98], [-5.37, 3.63, 22.81], [-7.71, 5.04, 22.91], [-9.35, 5.35, 23.75], [-8.44, 1.35, 25.07], [-8.93, 4.07, 25.15], [-6.45, 5.21, 26.0], [-6.22, 2.48, 26.07], [-7.59, 1.29, 26.72], [-5.22, 3.94, 26.78], [-8.55, 2.76, 27.54], [-8.78, -0.0, 27.61], [-6.69, 1.17, 28.53], [-6.03, 3.84, 28.53], [-7.07, -0.37, 29.6], [-5.63, -0.05, 30.82], [-2.52, 2.57, 48.47], [-0.73, 1.04, 47.02], [-0.28, 3.35, 45.03], [-2.51, 2.58, 42.98], [-2.07, 4.89, 41.56], [-0.28, 3.35, 39.21], [-2.51, 2.59, 37.8], [-0.72, 1.06, 35.69], [-0.33, 3.38, 33.66], [-2.48, 2.67, 32.18], [-9.2, 0.27, 48.47], [-7.42, -1.26, 47.02], [-6.97, 1.04, 45.03], [-9.2, 0.28, 42.98], [-8.75, 2.58, 41.56], [-6.97, 1.05, 39.21], [-9.2, 0.29, 37.8], [-7.48, -1.27, 35.77], [-6.97, 1.13, 33.99], [-9.29, 0.37, 32.23], [-3.86, 6.41, 48.47], [-2.07, 4.88, 47.02], [-1.62, 7.18, 45.03], [-3.85, 6.42, 42.98], [-3.41, 8.72, 41.56], [-1.62, 7.19, 39.21], [-3.85, 6.42, 37.8], [-2.08, 4.86, 35.74], [-1.62, 7.12, 33.89], [-3.84, 6.5, 32.22], [-6.53, 3.34, 48.47], [-4.75, 1.81, 47.02], [-4.3, 4.11, 45.03], [-6.53, 3.35, 42.98], [-6.08, 5.65, 41.56], [-4.3, 4.12, 39.21], [-6.52, 3.36, 37.8], [-4.67, 1.87, 35.77], [-4.29, 4.2, 33.66], [-6.46, 3.33, 32.27], [-1.18, 9.48, 48.47], [-8.76, 2.57, 47.02], [-8.31, 4.88, 45.03], [-1.18, 9.49, 42.98], [-0.73, 1.05, 41.56], [-8.31, 4.89, 39.21], [-1.17, 9.49, 37.8], [-8.77, 2.63, 35.78], [-8.29, 4.92, 33.62], [-1.1, 9.28, 32.32], [-5.19, -0.49, 48.47], [-3.41, 8.71, 47.02], [-2.96, 0.28, 45.03], [-5.19, -0.49, 42.98], [-4.74, 1.82, 41.56], [-2.96, 0.28, 39.21], [-5.18, -0.48, 37.8], [-3.4, 8.7, 35.76], [-2.9, 0.26, 33.59], [-5.31, -0.39, 32.81], [-7.87, -3.56, 48.47], [-6.08, 5.64, 47.02], [-5.63, -2.79, 45.03], [-7.86, -3.55, 42.98], [-7.42, -1.25, 41.56], [-5.63, -2.78, 39.21], [-7.86, -3.55, 37.8], [-6.09, 5.65, 35.72], [-5.71, -2.81, 33.68], [-7.97, -3.51, 32.13]], "relaxed_positions_A": [[-2.92, 0.84, 7.53], [-4.41, 1.3, 8.42], [-3.73, 2.68, 9.65], [-4.26, 5.3, 9.8], [-1.68, 1.24, 10.62], [-1.61, 3.91, 10.65], [-2.85, 2.62, 11.33], [-0.53, 5.28, 11.48], [-3.95, 3.98, 12.15], [-4.0, 1.3, 12.17], [-1.89, 2.54, 12.99], [-1.36, 5.24, 13.17], [-2.33, 1.25, 14.35], [-0.69, 1.57, 15.19], [-3.03, 2.97, 15.28], [-4.67, 3.29, 16.12], [-3.7, 4.67, 17.3], [-4.24, 2.01, 17.48], [-1.62, 3.3, 18.28], [-1.63, 0.62, 18.32], [-2.85, 4.66, 18.95], [-0.5, 1.94, 19.15], [-3.97, 0.62, 19.78], [-3.96, 3.31, 19.81], [-1.9, 4.59, 20.62], [-1.36, 1.94, 20.8], [-2.33, 3.32, 21.98], [-0.69, 3.63, 22.81], [-3.03, 5.04, 22.91], [-4.67, 5.35, 23.75], [-3.71, 1.36, 24.95], [-4.21, 4.08, 25.08], [-1.73, 5.3, 26.06], [-1.66, 2.66, 26.01], [-2.9, 1.33, 26.63], [-0.51, 3.98, 26.81], [-4.05, 2.69, 27.4], [-4.09, 0.03, 27.48], [-1.99, 1.37, 28.32], [-1.32, 3.87, 28.57], [-2.05, 0.04, 29.72], [-0.52, 0.71, 30.49], [-2.92, 6.21, 7.53], [-4.41, 6.67, 8.42], [-3.73, 8.05, 9.65], [-4.26, -0.07, 9.8], [-1.68, 6.61, 10.62], [-1.61, 9.28, 10.65], [-2.85, 7.99, 11.33], [-0.53, -0.09, 11.48], [-3.95, -1.39, 12.15], [-4.0, 6.67, 12.17], [-1.89, 7.91, 12.99], [-1.36, -0.13, 13.17], [-2.33, 6.62, 14.35], [-0.69, 6.94, 15.19], [-3.03, 8.34, 15.28], [-4.67, -2.08, 16.12], [-3.7, -0.7, 17.3], [-4.24, 7.38, 17.48], [-1.62, 8.67, 18.28], [-1.63, 5.99, 18.32], [-2.85, -0.71, 18.95], [-0.5, 7.31, 19.15], [-3.97, 5.99, 19.78], [-3.96, -2.06, 19.81], [-1.9, -0.78, 20.62], [-1.36, 7.31, 20.8], [-2.33, 8.69, 21.98], [-0.69, 9.0, 22.81], [-3.03, -0.33, 22.91], [-4.67, -0.02, 23.75], [-3.73, 6.72, 24.99], [-4.15, -1.32, 25.09], [-1.69, -0.05, 26.0], [-1.67, 8.0, 26.11], [-2.93, 6.69, 26.68], [-0.53, 9.37, 26.82], [-4.02, 8.07, 27.48], [-4.19, 5.34, 27.4], [-2.28, 6.44, 28.53], [-1.4, 9.39, 28.55], [-2.84, 4.74, 29.32], [-2.05, 5.17, 30.97], [-7.6, 6.21, 7.53], [-9.09, -4.07, 8.42], [-8.41, -2.69, 9.65], [-8.94, -0.07, 9.8], [-6.36, 6.61, 10.62], [-6.29, -1.46, 10.65], [-7.53, -2.75, 11.33], [-5.21, -0.09, 11.48], [-8.63, -1.39, 12.15], [-8.69, -4.07, 12.17], [-6.57, -2.83, 12.99], [-6.04, -0.13, 13.17], [-7.01, 6.62, 14.35], [-5.37, 6.94, 15.19], [-7.71, -2.4, 15.28], [-9.35, -2.08, 16.12], [-8.38, -0.7, 17.3], [-8.92, -3.36, 17.48], [-6.3, -2.07, 18.28], [-6.31, 5.99, 18.32], [-7.53, -0.71, 18.95], [-5.19, 7.31, 19.15], [-8.65, -4.75, 19.78], [-8.64, -2.06, 19.81], [-6.58, -0.78, 20.62], [-6.04, -3.43, 20.8], [-7.01, -2.05, 21.98], [-5.37, -1.74, 22.81], [-7.71, -0.33, 22.91], [-9.35, -0.02, 23.75], [-8.44, -4.0, 24.97], [-8.99, -1.32, 25.11], [-6.29, -0.14, 25.77], [-6.31, -2.76, 25.98], [-7.57, -4.04, 26.62], [-5.19, -1.38, 26.7], [-8.65, -2.71, 27.45], [-8.7, 5.38, 27.5], [-6.61, 6.62, 28.3], [-6.08, -1.36, 28.44], [-6.91, 5.19, 29.55], [-5.3, 5.5, 30.41], [-7.6, 0.84, 7.53], [-9.09, 1.3, 8.42], [-8.41, 2.68, 9.65], [-8.94, 5.3, 9.8], [-6.36, 1.24, 10.62], [-6.29, 3.91, 10.65], [-7.53, 2.62, 11.33], [-5.21, 5.28, 11.48], [-8.63, 3.98, 12.15], [-8.69, 1.3, 12.17], [-6.57, 2.54, 12.99], [-6.04, 5.24, 13.17], [-7.01, 1.25, 14.35], [-5.37, 1.57, 15.19], [-7.71, 2.97, 15.28], [-9.35, 3.29, 16.12], [-8.38, 4.67, 17.3], [-8.92, 2.01, 17.48], [-6.3, 3.3, 18.28], [-6.31, 0.62, 18.32], [-7.53, 4.66, 18.95], [-5.19, 1.94, 19.15], [-8.65, 0.62, 19.78], [-8.64, 3.31, 19.81], [-6.58, 4.59, 20.62], [-6.04, 1.94, 20.8], [-7.01, 3.32, 21.98], [-5.37, 3.63, 22.81], [-7.71, 5.04, 22.91], [-9.35, 5.35, 23.75], [-8.44, 1.3, 25.06], [-8.98, 4.07, 25.13], [-6.4, 5.33, 25.88], [-6.36, 2.69, 25.72], [-7.5, 1.32, 26.68], [-5.3, 3.93, 26.63], [-8.71, 2.72, 27.49], [-8.75, -0.07, 27.54], [-5.09, 0.3, 30.72], [-6.19, 3.82, 28.33], [-6.67, -0.07, 29.73], [-7.02, -1.33, 31.06], [-2.65, 2.47, 48.41], [-0.87, 0.94, 46.96], [-0.42, 3.25, 44.97], [-2.65, 2.48, 42.92], [-2.2, 4.78, 41.5], [-0.42, 3.25, 39.15], [-2.64, 2.49, 37.74], [-0.86, 0.96, 35.61], [-0.45, 3.27, 33.45], [-2.72, 2.54, 32.14], [-9.34, 0.17, 48.41], [-7.55, -1.36, 46.96], [-7.1, 0.94, 44.97], [-9.33, 0.18, 42.92], [-8.89, 2.48, 41.5], [-7.1, 0.95, 39.15], [-9.33, 0.19, 37.74], [-7.61, -1.34, 35.71], [-7.11, 0.99, 33.81], [-9.53, 0.29, 32.03], [-3.99, 6.31, 48.41], [-2.2, 4.78, 46.96], [-1.75, 7.08, 44.97], [-3.98, 6.32, 42.92], [-3.54, 8.62, 41.5], [-1.75, 7.09, 39.15], [-3.98, 6.32, 37.74], [-2.19, 4.75, 35.68], [-1.72, 7.02, 33.88], [-4.0, 6.49, 32.12], [-6.66, 3.24, 48.41], [-4.88, 1.71, 46.96], [-4.43, 4.01, 44.97], [-6.66, 3.25, 42.92], [-6.21, 5.55, 41.5], [-4.43, 4.02, 39.15], [-6.66, 3.25, 37.74], [-4.83, 1.77, 35.69], [-4.43, 4.12, 33.6], [-6.65, 3.2, 32.32], [-1.31, 9.38, 48.41], [-8.89, 2.47, 46.96], [-8.44, 4.78, 44.97], [-1.31, 9.39, 42.92], [-0.86, 0.95, 41.5], [-8.44, 4.79, 39.15], [-1.31, 9.39, 37.74], [-8.86, 2.52, 35.73], [-8.44, 4.8, 33.65], [-1.27, 9.18, 32.39], [-5.33, -0.6, 48.41], [-3.54, 8.61, 46.96], [-3.09, 0.18, 44.97], [-5.32, -0.59, 42.92], [-4.88, 1.72, 41.5], [-3.09, 0.18, 39.15], [-5.32, -0.58, 37.74], [-3.54, 8.61, 35.7], [-3.1, 0.16, 33.58], [-5.5, -0.62, 32.59], [-8.0, -3.66, 48.41], [-6.22, 5.54, 46.96], [-5.77, -2.89, 44.97], [-8.0, -3.66, 42.92], [-7.55, -1.35, 41.5], [-5.77, -2.89, 39.15], [-7.99, -3.65, 37.74], [-6.21, 5.55, 35.68], [-5.89, -2.92, 33.72], [-8.13, -3.66, 31.97]], "largest_force_eV_per_A": 0.041}, "notes_on_the_results": {"warnings": ["Te₂O₅'s bare levels, and so the dipole, are those of its partly filled plane, and may be far from a real surface's. So may the line-up, where the crystals hardly bond.", "The Fermi level has reached r²SCAN's own conduction band, whose carriers hold it back, so the barriers are less sure. The edges are read just behind the relaxed atoms.", "SrSn₂As₂ has few states at its Fermi level, which its faces, strain or doping can therefore move, and it's calculated without spin–orbit coupling. On this k-mesh its slab shows a gap of 0.36 eV, within which that level is unsure, and the standard errors allow half of it.", "The joined cell has rearranged, moving an atom of O in Te₂O₅ by 3.1 Å, and another search could end elsewhere.", "The crystals have begun to react or mix, and the values include that. These atoms have lost at least half of their shortest bonds to their own crystal, and are bonded to the other: 1 O of Te₂O₅ (from Te to Sn)."]}, "run_times": ["structure search with the learned potential PET-MAD and D3 (238 atoms): 651 s on 16 vCPUs (Intel Xeon).", "r²SCAN+rVV10 potentials and edges of a bulk crystal in our DFT code (14 atoms): 13 s on 16 vCPUs (AMD EPYC).", "HSE06 band edges of a bulk crystal in our DFT code (14 atoms): 17 s on 16 vCPUs (AMD EPYC).", "r²SCAN+rVV10 relaxation of a slab in our DFT code, 3 runs (70 to 238 atoms): 68 to 1,582 s each on 16 vCPUs (Intel Xeon).", "r²SCAN+rVV10 single point of a slab in our DFT code (238 atoms): 437 s on 60 vCPUs (AMD EPYC).", "r²SCAN+rVV10 single point of a slab in our DFT code, 2 runs (70 to 168 atoms): 188 to 457 s each on 16 vCPUs (Intel Xeon)."]}